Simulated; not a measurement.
{"formula": "CsAuCmTe3", "space_group": "Cmcm", "property": "orbital make-up of the electronic states", "method": {"name": "r²SCAN+rVV10, with Löwdin's projections of the states", "program": "our DFT code", "known_error": "In our tests on 61 crystals, our DFT code and VASP agreed within 0.05 eV on a centre and 1 point on a share nine times in ten, but another choice of orbitals often changes a share by 10 to 60% of itself, and typically moves a centre by 0.1 eV, or by 0.3 for an early metal's d and 0.7 for a metal's p."}, "notes": ["Our DFT code projects the states on free atoms' orbitals, made orthogonal by Löwdin's method, and our own script averages over energy, so counts and shares are approximate.", "A shell's centre is the mean energy of the middle 80% of its filled states, over all its element's atoms, and its marks are the means around their 10% and 90% points. Its count includes its share of the bonds, so a formally empty shell has one too.", "Energies are from the Fermi level, and states are counted down to −12 eV, or −17 for Cs 5p, Cm 6d, Te 5s and Te 5p. A shell may have gaps between its marks, so its centre is a mean and needn't be a level. Weight in a distant band can pull a mark far out, and the centre too.", "In reality the 5f states of Cm are much changed by spin–orbit coupling and by correlation, which are left out, so their figures are only a rough guide.", "Densities of states are of both spins, and are converged to about 5%, except beside narrow peaks and in dips. Those at the Fermi level are averaged over about 0.1 eV, so beside a steep edge they take in its tail.", "The empty d shell of Cs isn't projected on, though those of Ca, Sr and Ba are. So the other atoms' figures take in part of that weight, and can read up to about a fifth higher than they would beside one of those three.", "The rest of the states lies in shells that aren't named, such as most elements' outer s, or in no orbital, as between the atoms. Most metals' empty p shells aren't projected on, so their neighbours' counts and shares take in part of that weight.", "The d shell of Cm is wide enough to take in part of the neighbours' states, so its weight in the filled states and at the Fermi level can be too high.", "These states are calculated without spin–orbit coupling, which would split Au 5d, Cs 5p and Te 5p.", "The remaining notes are on the crystal's structure and ground state.", "Nearly all the compounds of Cm from which the hull is built are copies of like elements' compounds, so a missing competing phase is likelier than usual.", "A non-collinear magnetic order, of which none was calculated, may be lower."], "caution": "The crystal's structure or ground state is in some doubt; see the notes after the results.", "structure": {"cell": {"a": 4.289, "b": 17.337, "c": 11.395}, "sites": [["Cs", "4c", 0, 0.2507, 0.25], ["Au", "4c", 0, 0.5358, 0.25], ["Cm", "4a", 0, 0, 0], ["Te", "4c", 0, 0.9329, 0.25], ["Te", "8f", 0, 0.3743, 0.552]], "relaxed_in": "r²SCAN+rVV10", "starting_structure": "a guess, made by putting other elements into another crystal's structure, with its cell estimated from like compounds, by learned potentials and a fit to DFT's volumes"}, "values": {"filled_shells": {"Cs 5p": {"electrons_per_atom": 6.0, "centre_eV": -8.44, "lower_mark_eV": -8.7, "upper_mark_eV": -8.3}, "Au 5d": {"electrons_per_atom": 9.7, "centre_eV": -3.94, "lower_mark_eV": -4.6, "upper_mark_eV": -1.7}, "Cm 6d": {"electrons_per_atom": 2.2, "centre_eV": null, "lower_mark_eV": null, "upper_mark_eV": -0.8}, "Cm 5f": {"electrons_per_atom": 7.2, "centre_eV": -2.98, "lower_mark_eV": -3.1, "upper_mark_eV": -2.6}, "Te 5s": {"electrons_per_atom": 1.8, "centre_eV": -10.59, "lower_mark_eV": -11.2, "upper_mark_eV": -7.7}, "Te 5p": {"electrons_per_atom": 4.5, "centre_eV": -1.88, "lower_mark_eV": -4.4, "upper_mark_eV": -0.4}}, "states_at_the_fermi_level_per_eV_per_atom": 0.48, "mean_states_per_eV_per_atom_in_ranges_from_the_fermi_level": {"−1.5 to 0 eV": 0.93, "−0.3 to 0 eV": 0.75, "0 to 0.3 eV": 0.29, "0 to 1.5 eV": 0.11}, "shares_at_the_fermi_level_percent": {"Te 5p": 75, "Au 5d": 12, "Cm 6d": 4, "Cm 5f": 4, "Te 5s": 1, "the rest": 4}, "states_at_the_fermi_level_per_eV_per_atom_of_its_element": {"Au 5d": 0.35, "Cm 6d": 0.12, "Cm 5f": 0.12, "Te 5s": 0.005, "Te 5p": 0.71}}, "ground_state": {"method": "r²SCAN+rVV10", "program": "our DFT code", "energy_above_hull_meV_per_atom": 42, "magnetic_order": "antiferromagnetic"}, "notes_on_the_results": {"notes": ["Part of Cm 6d lies far down, among the s bands, which pull its lower mark down to −10.2 eV, and can pull its centre too, which comes out at −2.93 eV, so neither is given as a value.", "Within 1.5 eV of the Fermi level the density of states, per eV and atom and averaged over about 0.1 eV, is highest (1.07) at −1.25 eV. It stays above half of that from −2.28 to −0.03 eV, which reaches beyond those 1.5 eV. Within 1.5 eV of the Fermi level it is lowest (0.000) at +1.40 eV.", "The remaining notes are on the crystal's structure and ground state.", "r²SCAN+rVV10 can choose the wrong magnetic order in a metal."]}, "run_times": {"this_property": ["Our DFT code, r²SCAN+rVV10 single point with density of states (24 atoms, 60 k-points, 384-point k-mesh for the density of states, spin-polarised): 20 min on 16 vCPUs (Intel Xeon)."]}}